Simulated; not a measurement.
{"property": "nucleation of a metal on a surface: a small cluster, flat against heaped", "metal": "Mn", "atoms": 2, "substrate": "bare TiN(111), ending in Ti", "series": ["Mn clusters on bare TiN(111), ending in Ti, by the number of atoms", "Clusters of 2 atoms on bare TiN(111), ending in Ti, by the metal", "Clusters of 2 Mn atoms, by the substrate"], "slab": "The slab was cut from the bulk crystal, with 7 atomic layers, of which 4 are Ti. The lowest 3 are held at the bulk's places. A held layer of O covers its back. Its cell has 96 atoms. This slab's lowest state is magnetic in r²SCAN+rVV10, and more weakly so in RPBE, which wasn't checked against a measurement.", "method": "Plane-wave PAW DFT, with a dipole correction, a 3×3 k-mesh and 0.15 eV of Gaussian smearing, from which the energies are extrapolated to none. PBEsol (cutoff 510 eV) chose the structures. r²SCAN+rVV10 (570 eV) and RPBE (510 eV) relaxed those again wherever they give a value, with no wider search. All are on r²SCAN+rVV10's lattice. In the DFT code each final energy had a search for lower electronic states with collinear spins, which doesn't try every magnetic order. There is no spin–orbit, zero-point or thermal term, and no vibrations were calculated. The free atom is in each method's lowest state, which needn't be the real atom's.", "search": "The learned potentials PET-MAD-S v1.6.0 and PET-OMat-S v1.0.0 (with D3) and a third one relaxed 350 random, grown and altered starts, and any that split or came within 4.3 Å of its periodic image was dropped. PBEsol at 450 eV on a 2×2 k-mesh shifted off Γ began to relax 8 of their low structures, and went on with 6, of which 2 had the full settings. A potential also chose some of the relaxations' steps, but every structure here ends on DFT's own forces (at most 0.06 eV/Å, or 0.08 in the other relaxed methods).", "definitions": "A cluster is heaped if an atom sits on top of others, or stands over 1.2 Å above one and clearly further from the slab, so an upright one counts. Any other is called flat, and can be tilted, puckered or even three-dimensional. Either may be a saddle. One under which a bond of the slab has parted counts apart, as reacted. Reactions, alloying and defects weren't searched for. But for their difference, the energies are of the lower of flat and heaped, and a positive binding is a gain.", "known_errors": "This method missed our own marks against measurements. In r²SCAN+rVV10, dimers' binding on metals had a median error of 47% (0.09 eV; always guessing the measured median gives 34%), too strong in 6 of 14, with the right sign in 10 of 11 changes over 0.1 eV. Lone atoms' binding, nearly all on metals, had a median error of 26% (0.53 eV; always guessing the measured median gives 15%), too strong in 21 of 26, with the right sign in 48 of 62 changes over 0.1 eV. Whether the flat cluster of six is the lower gave the observed wetting in 50 of 59 pairs, and wrongly said 'wets' in 9 and 'does not wet' in 0, while guessing that metals alone are wetted gets 50. No nitride, silica or passivated face was among these. A search of twice the effort from another seed, on 25 random pairs of this sort, ended over 0.1 eV lower for 8 of 129 structures and as much higher for 1 (by at most 1.2 eV, or 11% of that one's binding against free atoms). It found 6 forms that the first hadn't, and missed 3. With a denser mesh (and a metal one layer thicker) or a wider sheet, the binding per atom of 12 clusters of four against free atoms moved by at most 0.09 eV (2%). Heaped less flat moved by at most 0.11 eV (10% of its mean size), but for one case whose new search missed the lowest heap, by 2.0 eV.", "doubts": ["Some of these results are doubtful; see the notes after them."], "energies_eV": {"binding per atom, against lone adatoms": {"PBEsol": 0.17, "r²SCAN+rVV10": -0.03, "RPBE": 0.01}, "binding of the last atom, against a lone adatom": {"PBEsol": 0.34, "r²SCAN+rVV10": -0.06, "RPBE": 0.02}, "binding per atom, against free atoms": {"PBEsol": 3.63, "r²SCAN+rVV10": 3.02, "RPBE": 2.73}}, "agreement_on_the_sign": {"binding per atom, against lone adatoms": "too close to tell, as a value is within 0.04 eV of zero"}, "forms_not_found": {"heaped": "Of the heaped structures that PBEsol followed, 2 became flat."}, "structures_in_PBEsol": {"surface_cell_ang": [[10.35, 0.0], [-5.17, 8.96]], "flat": {"shape": "a line", "raised_atoms": 0, "distances_between_neighbours_ang": [2.33], "each_atom's_nearest_in_the_slab_ang": ["Ti 2.41, Ti 2.58, Ti 2.58", "Ti 2.36, Ti 2.67, Ti 2.67"], "heights_over_the_clean_slab's_highest_atom_but_H_ang": [1.9, 1.92], "largest_move_of_a_slab_atom_but_H_ang": 0.09, "bader_charge_e": -1.04, "atoms'_Hirshfeld_moments_muB": [2.8, 3.0], "moment_of_the_cell_muB": 0.8, "work_function_eV": 4.14, "binding_within_the_cluster_lifted_off_and_frozen_eV": 0.89, "binding_of_that_frozen_cluster_to_the_slab_eV": 6.36, "distance_to_its_periodic_image_ang": 8.0, "atoms_from_its_middle_ang": ["Mn -1.16 0.00 -0.01", "Mn 1.16 0.00 0.01"], "nearest_slab_atoms_ang": ["Ti 2.47 0.00 -1.95", "Ti -2.61 0.00 -1.93", "Ti -0.09 -1.42 -1.88", "Ti -0.09 1.42 -1.88", "N 0.77 0.00 -3.08"]}}, "lone_adatom": {"binding_against_the_free_atom_eV": {"PBEsol": 3.46, "r²SCAN+rVV10": 3.05, "RPBE": 2.72}, "in_PBEsol": {"each_atom's_nearest_in_the_slab_ang": ["Ti 2.62, Ti 2.63, Ti 2.64"], "heights_over_the_clean_slab's_highest_atom_but_H_ang": [2.0], "largest_move_of_a_slab_atom_but_H_ang": 0.04, "bader_charge_e": -0.46, "atoms'_Hirshfeld_moments_muB": [3.9], "moment_of_the_cell_muB": -1.3, "work_function_eV": 4.16}}, "free_atom's_unpaired_electrons": {"PBEsol": 5.0, "r²SCAN+rVV10": 5.0, "RPBE": 5.0}, "clean_slab_in_PBEsol": {"work_function_eV": 4.6}, "notes_on_the_results": {"doubts": ["The program questioned the state or energy of the lone adatom in RPBE (unconfirmed_state) and the flat cluster in RPBE (unconfirmed_state).", "The clean slab is magnetic in PBEsol, r²SCAN+rVV10 and RPBE, which may be an artefact, and the energies there include whatever of that magnetism the metal quenches."]}, "run_times": ["relaxations with a learned potential, and not DFT, 5 runs (97 to 98 atoms): 1 to 13 s each on one shared H100.", "search for a cluster's structures on the learned potential PET-MAD-S v1.6.0, 2 runs (97 to 98 atoms): 203 to 421 s each on 8 vCPUs (AMD EPYC).", "search for a cluster's structures on the learned potential PET-OMat-S v1.0.0, 2 runs (97 to 98 atoms): 153 to 257 s each on 8 vCPUs (AMD EPYC, Intel Xeon).", "PBEsol points of a first look at a cluster, in the DFT code, 6 runs (97 to 98 atoms): 188 to 1,094 s each on 16 vCPUs (AMD EPYC, Intel Xeon).", "PBEsol points of a first look at a cluster (first steps chosen on PET-MAD-S v1.6.0, corrected to them), in the DFT code, 2 runs (97 to 98 atoms): 347 to 425 s each on 16 vCPUs (Intel Xeon).", "PBEsol points of a first look at a cluster (first steps chosen on PET-OMat-S v1.0.0, corrected to them), in the DFT code, 8 runs (97 to 98 atoms): 211 to 648 s each on 16 vCPUs (AMD EPYC, AMD EPYC 9755, Intel Xeon).", "PBEsol points that relax a cluster (first steps chosen on PET-MAD-S v1.6.0, corrected to them), in the DFT code, 2 runs (97 to 98 atoms): 220 to 292 s each on 16 vCPUs (AMD EPYC, Intel Xeon).", "PBEsol points that relax a cluster, in the DFT code, 4 runs (97 to 98 atoms): 93 to 598 s each on 16 vCPUs (AMD EPYC, Intel Xeon).", "PBEsol points that relax a cluster (first steps chosen on PET-OMat-S v1.0.0, corrected to them), in the DFT code, 2 runs (98 atoms): 881 to 1,726 s each on 16 vCPUs (AMD EPYC, Intel Xeon).", "PBEsol points that relax a cluster, with the search for lower states (first steps chosen on PET-MAD-S v1.6.0, corrected to them), in the DFT code, 2 runs (97 to 98 atoms): 561 to 1,293 s each on 32 vCPUs (AMD EPYC, AMD EPYC 9755).", "PBEsol points that relax a cluster, with the search for lower states (first steps chosen on PET-OMat-S v1.0.0, corrected to them), in the DFT code, 2 runs (97 to 98 atoms): 386 to 490 s each on 32 vCPUs (AMD EPYC 9755).", "r²SCAN+rVV10 points that relax a cluster, with the search for lower states (first steps chosen on PET-OMat-S v1.0.0, corrected to them), in the DFT code, 2 runs (97 to 98 atoms): 1,061 to 1,768 s each on 32 vCPUs (AMD EPYC).", "RPBE points that relax a cluster, with the search for lower states (first steps chosen on PET-OMat-S v1.0.0, corrected to them), in the DFT code, 2 runs (97 to 98 atoms): 781 to 1,015 s each on 32 vCPUs (AMD EPYC).", "PBEsol single points of a cluster lifted off its slab, with the search for lower states, in the DFT code (2 atoms): 253 s on 8 vCPUs (Intel Xeon).", "r²SCAN+rVV10 relaxation of a clean slab (96 atoms): 1,530 s on 16 vCPUs (AMD EPYC).", "PBEsol relaxation of a clean slab, 2 runs (96 atoms): 63 to 603 s each on 16 vCPUs (AMD EPYC).", "test of whether clusters break a slab's bonds, on the learned potential PET-MAD-S v1.6.0 (100 atoms): 185 s on 4 vCPUs (AMD EPYC).", "test of whether clusters break a slab's bonds, on the learned potential PET-OMat-S v1.0.0 (100 atoms): 193 s on 4 vCPUs (AMD EPYC).", "drawing of a cluster's random starts, 14 runs (97 to 102 atoms): 2 to 4 s each on 4 vCPUs (AMD EPYC, Intel Xeon).", "RPBE relaxation of a clean slab, 2 runs (96 atoms): 60 to 536 s each on 16 vCPUs (AMD EPYC).", "PBEsol single point of a clean slab, with the search for lower states, in the DFT code (96 atoms): 667 s on 16 vCPUs (AMD EPYC).", "PBEsol states of a free atom in the DFT code (1 atoms): 24 s on 8 vCPUs (Intel Xeon).", "r²SCAN+rVV10 single point of a clean slab, with the search for lower states, in the DFT code (96 atoms): 1,490 s on 16 vCPUs (AMD EPYC).", "r²SCAN+rVV10 states of a free atom in the DFT code (1 atoms): 38 s on 8 vCPUs (AMD EPYC).", "RPBE single point of a clean slab, with the search for lower states, in the DFT code (96 atoms): 552 s on 16 vCPUs (AMD EPYC).", "RPBE states of a free atom in the DFT code (1 atoms): 37 s on 8 vCPUs (Intel Xeon)."]}